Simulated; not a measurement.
{"reaction": "HfCp2Cl2 + SiF(OH)(OSiH3)2 → Hf(OSiF(OSiH3)2)Cp2Cl + HCl", "site": "SiF(OH)(OSiH3)2 stands for a silanol beside a fluoride. The surface is silica.", "what": "Exchange. It breaks Hf–Cl and H–O, and makes Hf–O and H–Cl.", "abbreviations": {"Cp": "cyclopentadienyl, C5H5"}, "about": "In area-selective deposition, unwanted growth often starts at a few sites or flaws of the surface that should stay bare. This is one first reaction at such a site, of a precursor, a fragment of one, an inhibitor, a co-reactant or a by-product. The second reactant is a small molecule that stands for one site of a surface, and its other groups only cap the bonds that would go on into the solid. It's free in the gas, so it lacks the solid's stiffness, crowding and neighbouring sites, and a cap that bends round and binds can set a value or a trend. Each molecule is taken as a monomer, though some dimerise, as many of Al's do. The entropies and rates are those of two free molecules, so they don't give a chance of sticking to a surface. The reaction was listed by rule, so the same pair may react faster in another way, and its molecules may never have been made. A complex may be held by a cap, and needn't be the lowest. Formulas show which atoms were joined at the start, and no multiple bonds.", "method": {"program": "PySCF 2.15.1, in Gaussian basis sets with density fitting. Elements beyond Kr have scalar-relativistic core potentials, and lighter ones no relativity.", "search": "The learned potential OrbMol-v2 searched each molecule's shapes, conformers and spins. It sought the path from random guesses with the bonds half made, and by drawing the free molecules together, and followed each saddle down on both sides. Isomers of one complex are taken to interconvert freely.", "structures": "The lowest few forms of each molecule and the lowest path's saddles were relaxed in ωB97X-D3(BJ), in def2-TZVP with def2-SVP on C and H. So were that path's intermediates, and the reactants' complex and the deepest one where the potential binds them by over 34 kJ/mol, in one whole spin. That functional also gave the harmonic vibrations (by finite differences), the dipoles, the Mayer bond orders and the Hirshfeld charges, whose free atoms are spherical, spin-restricted Hartree–Fock ones.", "energies": "Single points on those structures in def2-TZVPD, with no counterpoise correction. ωB97M-V is the main method, and each molecule has the spin that is lowest in it. Open shells are unrestricted, and so is a singlet saddle, pair's complex or molecule with a partly filled d shell, where ωB97X-D3(BJ) finds that lower. Those states were tested for stability only in that functional, from which the others start. The d⁰ molecules of Cr, Ru and Os were tested too, unless a doubt says otherwise, but are taken as open shells only where all four functionals prefer that by 8 kJ/mol or more, since exact exchange favours it. Other singlet molecules are restricted and untested. r²SCAN has no exact exchange, and usually puts barriers too low. Spin–orbit coupling is left out, but for the levels of free O, OH and halogen atoms, which are from separate first-order PBE0 runs in our DFT code.", "thermal_terms": "Ideal gases at 1 bar, of rigid rotors with unscaled harmonic vibrations, each in one conformer. The entropy of modes under about 100 cm⁻¹ is damped by Grimme's formula. All the methods share these terms.", "rates": "Transition-state theory from the free reactants over each saddle, with Eckart's tunnelling. That is in series with their meeting, as hard spheres 5 Å across, and with the products' parting, by detailed balance with such a meeting (or for a single product, with its falling apart at kT/h). They're forward rates, in the limit of high pressure, with any complex in a steady state. An error of 10 kJ/mol changes one eightfold at 300 °C. The shared entropies' error can be tenfold too, and isn't in the spread."}, "known_errors": ["Against measurements on small molecules, ωB97M-V missed three of our five marks. Its reaction enthalpies are off by 7 kJ/mol on average (8%) in 27 cases with no transition metal, which passed, and by 20 (24%) in 14 with one, which missed. Its 16 rates of abstraction are off threefold on average, which passed. Its 12 other rates are off twentyfold, and their changes between like cases by 106%, which missed. The worst are its only two of transition metals: Ti(NMe2)4 with NH3 is ten million times too slow, for no known reason, and Fe(CO)4 with H2, which changes spin, 20,000 times too fast. Its 20 activation energies are off by 7 kJ/mol (42%), which missed. In that order CCSD(T), which lacks that Ti case, is off by 6%, 16%, elevenfold, eightfold and 21%. Four more cases have no calculated rate. Nearly all the rates are of silanes and germanes, and none is of Mo, W, Ru, Rh or Ir, nor of an exchange between centres, a silylation, an addition to an oxo or a transfer of O.", "In 47 random cases with a rate, most of them small, a separate search from other random starts gave one over ten times higher in 1 (2%), by 300,000 times, and over ten times lower in 2.", "DFT refines only the potential's lowest saddle for a stage, unless that fails. ", "No site's model was checked against a measurement on a surface. So a small difference between two sites may be chance."], "molecules": {"HfCp2Cl2": {"spin": "singlet", "reacting_bonds": ["Hf–Cl 2.41 Å, order 1.03"], "charges_e": ["Hf +0.51"], "dipole_D": 4.73, "symmetry_number": 2}, "SiF(OH)(OSiH3)2": {"spin": "singlet", "reacting_bonds": ["H–O 0.96 Å, order 0.93"], "dipole_D": 1.27, "symmetry_number": 1}, "Hf(OSiF(OSiH3)2)Cp2Cl": {"spin": "singlet", "reacting_bonds": ["Hf–O 1.99 Å, order 0.87"], "charges_e": ["Hf +0.59"], "dipole_D": 4.63, "symmetry_number": 1}, "HCl": {"spin": "singlet", "reacting_bonds": ["H–Cl 1.28 Å, order 0.99"], "dipole_D": 1.26, "symmetry_number": 1}}, "reaction_enthalpy_at_298_K_kJ_mol": {"ωB97M-V": -7.1, "PW6B95-D3(BJ)": -7.4, "PBE0-D3(BJ)": -0.1, "r²SCAN-D4": -1.8, "range": "7.3 kJ/mol, of values near zero", "signs": "too near zero to tell"}, "of_which_zero_point_kJ_mol": -8.0, "reaction_entropy_at_298_K_J_mol_K": -73.8, "ωB97M-V_reaction_free_energy_at_1_bar_kJ_mol": {"100 °C": 20.7, "200 °C": 28.3, "300 °C": 35.9, "400 °C": 43.4}, "paths": [{"whole_spin": "singlet", "tries": 224, "path": "The lowest found. A lower one may exist.", "stages": [{"imaginary_mode_cm-1": "106i", "enthalpy_over_the_free_reactants_at_298_K_kJ_mol": {"ωB97M-V": -6.0, "PW6B95-D3(BJ)": -7.7, "PBE0-D3(BJ)": -4.8, "r²SCAN-D4": -6.1, "range": "2.9 kJ/mol, of values near zero", "signs": "agree"}, "of_which_zero_point_kJ_mol": -1.2, "entropy_at_298_K_J_mol_K": -236.5, "parting": ["Hf–Cl 3.30 Å, order 0.39", "H–O 1.11 Å, order 0.52"], "forming": ["Hf–O 2.16 Å, order 0.51", "H–Cl 1.64 Å, order 0.44"], "charge_on_the_first_reactants_atoms_e": 0.08, "structure_Å": "Hf 0.00 0.00 0.00; C -1.41 -0.37 -2.04; H -2.49 -0.48 -1.91; C -0.72 0.85 -2.24; H -1.17 1.84 -2.27; C 0.66 0.56 -2.33; H 1.47 1.28 -2.45; C 0.83 -0.84 -2.16; H 1.79 -1.36 -2.16; C -0.46 -1.41 -2.01; H -0.68 -2.47 -1.89; C -0.10 -0.72 2.39; H -0.59 -0.04 3.09; C 1.26 -0.70 2.03; H 2.02 -0.01 2.40; C 1.47 -1.70 1.04; H 2.42 -1.91 0.55; C 0.23 -2.35 0.82; H 0.06 -3.19 0.14; C -0.75 -1.73 1.63; H -1.81 -1.98 1.67; Cl -2.10 1.03 0.69; Cl 3.19 0.81 -0.26; O 0.82 1.95 0.44; H 1.87 1.70 0.17; Si 0.60 3.12 1.57; F 0.19 2.40 2.93; O -0.55 4.14 1.14; Si -1.87 4.47 0.22; H -1.88 5.94 0.01; H -1.75 3.80 -1.10; H -3.10 4.05 0.91; O 2.00 3.87 1.79; Si 3.51 3.56 2.36; H 3.80 4.54 3.44; H 4.49 3.71 1.27; H 3.56 2.19 2.92"}], "lowest_complexes_found": [{"what": "the reactants' complex", "enthalpy_over_the_free_reactants_at_298_K_kJ_mol": {"ωB97M-V": -43.7, "PW6B95-D3(BJ)": -44.6, "PBE0-D3(BJ)": -43.4, "r²SCAN-D4": -40.6, "range": "4.0 kJ/mol, 9% of their mean size", "signs": "agree"}, "entropy_at_298_K_J_mol_K": -201.5, "parting": ["Hf–Cl 2.45 Å, order 0.86", "H–O 0.97 Å, order 0.89"], "forming": ["Hf–O 4.40 Å, order 0.00", "H–Cl 2.24 Å, order 0.09"], "charge_on_the_first_reactants_atoms_e": 0.1}]}], "rates": {"°C": [100, 200, 300, 400], "log10_rate_constant_cm3_per_molecule_and_s": {"ωB97M-V": [-18.0, -18.0, -18.0, -18.0], "PW6B95-D3(BJ)": [-17.7, -17.8, -17.8, -17.8], "PBE0-D3(BJ)": [-18.1, -18.1, -18.1, -18.0], "r²SCAN-D4": [-18.0, -18.0, -18.0, -17.9], "range": [0.4, 0.3, 0.3, 0.2]}, "ωB97M-V_log10_chance_per_collision": [-8.3, -8.4, -8.4, -8.4], "ωB97M-V_limited_at_300_°C_by": "a saddle", "ωB97M-V_tunnelling_factor_at_the_highest_saddle": [1.0, 1.0, 1.0, 1.0]}, "doubts": ["Some of these results are doubtful; see the notes after them."], "notes_on_the_results": {"doubts": ["Its highest saddle lies below the free reactants in electronic energy, where transition-state theory overstates the rate. No barrier was sought on the way into the complex before it."]}, "run_times": ["search over shapes, conformers and spins, with the learned potential OrbMol-v2, 3 runs (2 to 23 atoms): 10 to 182 s each on 4 vCPUs (AMD EPYC).", "ωB97X-D3(BJ) relaxations and vibrations, and single points in four functionals, in PySCF (23 atoms): 2,091 s on 16 vCPUs (AMD EPYC).", "ωB97X-D3(BJ) relaxations and vibrations, and single points in four functionals, in PySCF (14 atoms): 922 s on 8 vCPUs (AMD EPYC).", "search over shapes, conformers and spins, with the learned potential OrbMol-v2 (35 atoms): 260 s on 16 vCPUs (Intel Xeon).", "ωB97X-D3(BJ) relaxations and vibrations, and single points in four functionals, in PySCF (35 atoms): 14,465 s on 32 vCPUs (AMD EPYC).", "ωB97X-D3(BJ) relaxations and vibrations, and single points in four functionals, in PySCF (2 atoms): 8 s on 4 vCPUs (AMD EPYC).", "search for a reaction's path, with the learned potential OrbMol-v2, 2 runs (37 atoms): 2,701 to 3,894 s each on 16 vCPUs (AMD EPYC).", "ωB97X-D3(BJ) saddle search and vibrations, and single points in four functionals, in PySCF (37 atoms): 7,115 s on 32 vCPUs (AMD EPYC).", "ωB97X-D3(BJ) relaxation of a complex, its vibrations, and single points in four functionals, in PySCF (37 atoms): 13,950 s on 32 vCPUs (Intel Xeon)."]}